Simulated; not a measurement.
{"material": "Fm-3m Co₂FeGa(111) on Fm-3m Na₂O(111)", "family": "metals on semiconductors and insulators", "design": {"substrate": "Na2O", "film": "Co2FeGa", "fit": 1}, "method": "One abrupt interface between two stoichiometric slabs in vacuum, at 0 K, with the film strained to the substrate. Indices are on the axes of each space group's standard setting. Each crystal was relaxed beforehand in r²SCAN+rVV10 in VASP. The learned potential PET-MAD ranked its faces and endings, and with D3 chose the arrangement, and but for magnetic metals and some other magnets set the film's thinning and inner displacements and each slab's far face, which DFT holds as they are. r²SCAN+rVV10 in our DFT code (PAW, 480 eV, dipole correction) relaxed up to 6 Å on each side of the interface, and the same atoms of each slab alone, for up to three pairs of endings. The values are those of the pair with the highest work of separation less the cost of its two cuts, which is the potential's less what the bare slabs gain in DFT. Band edges are those of the unstrained bulk crystals in HSE06, plus any spin–orbit shift from r²SCAN in VASP, lined up by the atoms' potentials in each slab's middle, and followed to the interface along any field there.", "check_against_measurements": {"summary": "The barriers were compared with published measurements on 249 pairs, whatever face was measured and with a pair's two barriers related by its measured gap, and were 0.45 eV off for electrons and 0.53 for holes (root mean square), with the largest misses on wide gaps. Their differences between two substrates under one metal beat predicting none, though for electrons only narrowly without the gaps of over 5 eV, but those between two metals on one substrate didn't: they were 0.44 eV off against 0.38, though 70% of those measured at 0.2 eV or more had the right sign. The works were compared with those of 62 pairs, mostly from liquid drops on ceramics or glass and then raised by 28% (the median by which the solid metals' calculated surface energies exceed their liquids' measured surface tensions), and were 0.76 J/m² too high on average, most of all on nitrides, SiC and diamond, and their differences were worse than predicting none (1.04 against 0.54 J/m²). The dipole is unchecked. Where two metals' barriers were calculated to differ by 0.65 eV or more, the measured difference was typically a third of that, so a ranking of metals is the calculation's, and may not hold in real contacts. The 25 electron barriers that were calculated at 0.6 eV or less, with 1.5 eV or more for holes, were 0.5 eV too low on average. About a fifth of the library was added after this comparison: most of its magnets, ordered alloys and semimetals, every crystal of over 24 atoms, and those with Pr, Nd or a noble gas. Eleven electron barriers with those metals, seven of them Cr's, were then 0.77 eV off, or 0.43 without Cr on BN, which was 2.2 eV too low. Three more were stopped unfinished.", "properties": {"electron barrier": {"bar": "missed, with an error in a change of substrate of 0.63 eV, against a bar of 0.40 and 1.31 for predicting no change", "least_change_taken_as_resolved": "0.65 eV"}, "hole barrier": {"bar": "missed, with an error in a change of substrate of 0.80 eV, against a bar of 0.40 and 1.71 for predicting no change", "least_change_taken_as_resolved": "0.8 eV"}}, "failed": {"a barrier's change between two metals on one substrate": "an error of 0.44 eV, against a bar of 0.40 and 0.38 for predicting no change", "work of separation": "an error in a change of 1.04 J/m², against a bar of 0.45 and 0.54 for predicting no change"}}, "known_limit": "Against measurements of liquid metals on crystals with a gap, this method's works of separation did worse than predicting no change. They are those of ideal, clean faces, and can be many times the measured ones, above all on diamond, SiC and nitrides. Our DFT code often warns that a k-mesh, which is shifted off Γ, lacks the crystal's symmetry. For 107 bulk crystals with that warning, the HSE06 gaps were within 0.1 eV of VASP's. Its effect on the slabs is untested.", "warnings": ["r²SCAN often makes a magnetic metal's moments too large, as it may Co₂FeGa's.", "Nothing tests how far the two crystals would react in time, or whether this interface could be grown. Other faces, endings or oxygen contents can give very different values."], "caution": "Some of these results are doubtful; see the notes after them.", "substrate": {"formula": "Na2O", "space_group": "Fm-3m", "lattice_lengths_A": [5.461, 5.461, 5.461], "face": "(111)", "cells_in_the_ending": 1, "outer_planes_before_relaxing": "Na, O at 0.8 Å, Na at 1.6 Å", "on_the_relaxed_bare_face": "each element's outermost atom lies at a depth of 0.0 Å for Na and 0.8 Å for O", "hse06_gap_eV": 3.59, "r2scan_rvv10_gap_without_spin_orbit_coupling_eV": 2.64, "spin_orbit_coupling_included": false, "bare_ionisation_energy_eV": 3.92, "bare_electron_affinity_eV": 0.33}, "film": {"formula": "Co2FeGa", "space_group": "Fm-3m", "lattice_lengths_A": [5.653, 5.653, 5.653], "face": "(111)", "cells_in_the_ending": 1, "outer_planes_before_relaxing": "Co, Fe at 0.8 Å, Co at 1.6 Å, Ga at 2.4 Å", "on_the_relaxed_bare_face": "each element's outermost atom lies at a depth of 0.0 Å for Co, 0.9 Å for Fe and 2.5 Å for Ga", "note": "The lattice lengths are the unstrained crystal's, and the bare levels the strained film's.", "bare_work_function_eV": 4.05}, "fit": "1 cell of Co₂FeGa(111) on 1 of Na₂O(111), with [1-10] along [10-1], in 12.9 Å² and 34 atoms; the film is strained by −3.4% and −3.4% in the plane and +3.7% along its normal", "values": {"electron_barrier_eV": -0.03, "hole_barrier_eV": 3.63, "work_of_separation_J_per_m2": 1.96, "shortest_distance_across_A": 1.99, "interface_dipole_eV": 3.75}, "standard_errors": {"electron_barrier_eV": 0.2, "hole_barrier_eV": 0.2, "interface_dipole_eV": 0.2}, "definitions": {"electron_barrier_eV": "The substrate's conduction edge less the Fermi level.", "hole_barrier_eV": "The Fermi level less the substrate's valence edge.", "work_of_separation_J_per_m2": "The energy to part the interface into two relaxed slabs, with the film still strained.", "shortest_distance_across_A": "The shortest distance between an atom of the substrate and one of the film.", "interface_dipole_eV": "How far joining raises the film's levels against the substrate's, from where a common vacuum level puts them.", "standard_errors": "Rough allowances for tied endings, a field in a slab, charge in r²SCAN's bands or a semimetal's gap on the k-mesh. They aren't statistical, and leave out the method's own error."}, "search": ["the learned potential PET-MAD, with D3's dispersion, relaxed 32 placings of 2 pairs of endings, and has a work of separation of 2.26 J/m² for this one", "Na₂O ends, before relaxing and in one cell of its face, in Na, O at 0.8 Å, Na at 1.6 Å", "Co₂FeGa ends, before relaxing and in one cell of its face, in Co, Fe at 0.8 Å, Co at 1.6 Å, Ga at 2.4 Å", "the potential has no spin, and was given Ni in place of Co and Cr in place of Fe", "in the search, magnetic Co₂FeGa kept its bulk's structure throughout"], "other_endings": ["in the same DFT with Co₂FeGa ending in Ga, Co at 0.8 Å, Fe at 1.6 Å, Co at 2.4 Å, which ranks 0.80 J/m² behind: electron barrier 0.13 eV, hole barrier 3.46 eV, dipole +4.24 eV and work of separation 1.24 J/m², with a bare work function of 4.71 eV for Co₂FeGa and Ga–O nearest across (its joined cell's furthest atom, of Na, moved 0.20 Å; less sure, for a field in a slab)"], "bonding": "shortest distance across 1.99 Å (Co–O, the film's atom first); contacts within 1.17 times their covalent radii and 0.7 Å of both atoms' shortest: Co–O 7.7 per nm² at 1.99 Å, Co–Na 31.0 per nm² at 2.59–2.99 Å, Fe–Na 23.2 per nm² at 3.20 Å", "magnetism": ["bulk Co₂FeGa is ferromagnetic, with 1.2 µB on Co and 2.9 µB on Fe and 5.1 µB for each formula unit, which came lowest from 10 collinear starts in VASP's r²SCAN before it was relaxed, by 144 meV for each magnetic atom; longer and non-collinear orders weren't tried, and the real crystal's may differ", "in our DFT code's spheres, which differ from VASP's, its magnetic atoms nearest the interface have 2.9 µB on Fe and 1.9 µB on Co, against 2.9 µB on Fe and 1.9 µB on Co at the bare face; inside the slab they have 2.9 µB on Fe and 1.3 µB on Co", "with spins started as in the bulk, the joined cell has 21.3 µB, and its parts 21.4"], "moments_of_the_structures_atoms_bohr_magnetons": [0.0, -0.0, 0.0, 0.0, -0.0, -0.0, -0.0, -0.0, -0.0, -0.0, 0.0, -0.0, -0.0, 0.0, 0.0, 0.0, 0.07, -0.01, -0.09, 1.36, 2.85, 1.32, -0.06, 1.31, 2.91, 1.28, -0.05, 1.32, 2.87, 1.38, -0.05, 1.46, 2.92, 1.87], "structure": {"cell_A": [[3.862, 0.0, 0.0], [-1.931, 3.344, 0.0], [0.0, 0.0, 44.8]], "symbols": "Na O Na Na O Na Na O Na Na O Na Na O Na Na O Na Ga Co Fe Co Ga Co Fe Co Ga Co Fe Co Ga Co Fe Co", "substrate_atoms": 18, "positions_from_the_learned_potential_A": [[-1.93, 3.34, 6.82], [1.94, 1.11, 7.64], [0.01, 2.23, 8.45], [1.93, 1.11, 10.02], [0.0, 2.23, 10.8], [0.0, 0.0, 11.59], [0.0, 2.23, 13.17], [0.0, 0.0, 13.96], [1.93, 1.11, 14.74], [0.0, 0.0, 16.32], [1.93, 1.11, 17.11], [0.0, 2.23, 17.9], [1.93, 1.12, 19.43], [-0.0, 2.23, 20.28], [1.93, 3.34, 20.95], [-0.0, 2.23, 22.6], [3.86, 0.0, 23.33], [1.93, 1.11, 23.92], [1.92, 3.34, 37.98], [1.92, 1.11, 37.14], [-0.01, 2.23, 36.29], [1.92, 3.34, 35.44], [1.92, 1.11, 34.6], [-0.01, 2.23, 33.75], [1.92, 3.34, 32.9], [1.92, 1.11, 32.06], [-0.01, 2.23, 31.21], [1.92, 3.34, 30.36], [1.92, 1.11, 29.52], [-0.01, 2.23, 28.67], [1.92, 3.34, 27.83], [1.92, 1.11, 26.98], [-0.01, 2.23, 26.13], [1.92, 3.34, 25.29]], "relaxed_positions_A": [[-1.93, 3.34, 6.82], [1.94, 1.11, 7.64], [0.01, 2.23, 8.45], [1.93, 1.11, 10.02], [0.0, 2.23, 10.8], [0.0, 0.0, 11.59], [0.0, 2.23, 13.17], [0.0, 0.0, 13.96], [1.93, 1.11, 14.74], [0.0, 0.0, 16.32], [1.93, 1.11, 17.11], [0.0, 2.23, 17.9], [1.93, 1.11, 19.45], [-0.0, 2.23, 20.27], [1.93, 3.34, 21.0], [-0.0, 2.23, 22.65], [3.86, -0.0, 23.34], [1.93, 1.11, 24.0], [1.93, 3.34, 37.99], [1.93, 1.11, 37.14], [-0.0, 2.23, 36.29], [1.93, 3.34, 35.45], [1.93, 1.11, 34.6], [-0.0, 2.23, 33.75], [1.93, 3.34, 32.91], [1.93, 1.11, 32.06], [-0.0, 2.23, 31.21], [1.93, 3.34, 30.37], [1.93, 1.11, 29.56], [-0.0, 2.23, 28.73], [1.93, 3.34, 27.87], [1.93, 1.11, 26.99], [-0.0, 2.23, 26.3], [1.93, 3.34, 25.32]], "largest_force_eV_per_A": 0.074}, "notes_on_the_results": {"warnings": ["The Fermi level has reached r²SCAN's own conduction band, whose carriers hold it back, so the barriers are less sure. The edges are read just behind the relaxed atoms.", "A negative barrier's size isn't reliable, since the edges were corrected after the charge had settled, and the k-mesh misses the band's extremum. It means that there is little or no barrier, and that the other is about the gap."]}, "run_times": ["structure search with the learned potential PET-MAD and D3 (34 atoms): 103 s on 16 vCPUs (AMD EPYC).", "r²SCAN+rVV10 potentials and edges of a bulk crystal in our DFT code (3 atoms): 9 s on 16 vCPUs (AMD EPYC).", "HSE06 band edges of a bulk crystal in our DFT code (3 atoms): 6 s on 16 vCPUs (Intel Xeon).", "r²SCAN+rVV10 relaxation of a slab in our DFT code (34 atoms): 2,347 s on 16 vCPUs (Intel Xeon).", "r²SCAN+rVV10 single point of a slab in our DFT code (34 atoms): 597 s on 16 vCPUs (Intel Xeon).", "r²SCAN+rVV10 relaxation of a slab in our DFT code, 3 runs (16 to 18 atoms): 45 to 276 s each on 16 vCPUs (Intel Xeon).", "r²SCAN+rVV10 single point of a slab in our DFT code, 4 runs (16 to 34 atoms): 32 to 328 s each on 16 vCPUs (Intel Xeon).", "r²SCAN+rVV10 relaxation of a slab in our DFT code (34 atoms): 999 s on 16 vCPUs (Intel Xeon)."]}